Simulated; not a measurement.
{"formula": "Y2(CO3)3", "space_group": "I2_13", "property": "Raman spectrum", "method": {"name": "harmonic modes at Γ, from force constants, Born charges and Raman tensors by perturbation theory in r²SCAN, with Placzek's formula for a powder's areas at 532 nm and 300 K, off resonance", "program": "The DFT code, with our own scripts for the modes, their symmetries and their areas", "known_error": "In our tests on 40 insulators, half of 110 measured Raman lines were met within 1.4%, and nine in ten within 7%; the line of largest area was the one that is measured strongest in 8 of 10 crystals (whose spectra we took from memory), and no efficiency was set against a measured one."}, "notes": ["Strongest means of largest area. Widths aren't calculated, and a narrow line may stand taller.", "Only a few kinds of bond are examined in naming a mode's motion, so it may also stretch others.", "Stability away from Γ wasn't calculated.", "The remaining notes are on the crystal's structure and ground state.", "The gap in r²SCAN is typically 20 to 30% too narrow, by our tests."], "caution": "Some of these results are doubtful; see the notes after them.", "structure": {"cell": {"a": 9.12}, "sites": [["Y", "8a", 0.0281, 0.0281, 0.0281], ["C", "12b", 0.3371, 0, 0.25], ["O", "12b", 0.4778, 0, 0.25], ["O", "24c", 0.0032, 0.3723, 0.2694]], "relaxed_in": "r²SCAN", "starting_structure": "a guess, made by putting other elements into another crystal's structure, and relaxing or resizing it with learned potentials"}, "values": {"lines_allowed_by_symmetry": 33, "strongest_line_cm-1": 1139, "strongest_line_percent_of_area": 16, "strongest_line_efficiency_1e-9_per_cm_per_sr": 26, "total_efficiency_1e-9_per_cm_per_sr": 160, "lines": [{"frequency_cm-1": 59, "symmetry": "T", "area_percent_of_strongest": 10, "kinetic_energy_and_motion": "O 86%; shifts CO₃ groups"}, {"frequency_cm-1": 113, "symmetry": "A", "area_percent_of_strongest": 18, "kinetic_energy_and_motion": "Y 49%, O 47%"}, {"frequency_cm-1": 119, "symmetry": "T", "area_percent_of_strongest": 93, "kinetic_energy_and_motion": "Y 61%, O 37%"}, {"frequency_cm-1": 140, "symmetry": "T", "area_percent_of_strongest": 23, "kinetic_energy_and_motion": "O 63%, Y 32%"}, {"frequency_cm-1": 154, "symmetry": "T", "area_percent_of_strongest": 9, "kinetic_energy_and_motion": "O 81%"}, {"frequency_cm-1": 160, "symmetry": "E", "area_percent_of_strongest": "<1", "kinetic_energy_and_motion": "O 63%, Y 31%"}, {"frequency_cm-1": 174, "symmetry": "T", "area_percent_of_strongest": 88, "kinetic_energy_and_motion": "O 91%; turns CO₃ groups"}, {"frequency_cm-1": 186, "symmetry": "A", "area_percent_of_strongest": 1, "kinetic_energy_and_motion": "O 51%, Y 49%"}, {"frequency_cm-1": 189, "symmetry": "T", "area_percent_of_strongest": "<1", "kinetic_energy_and_motion": "O 65%, Y 27%; stretches Y–O"}, {"frequency_cm-1": 196, "symmetry": "T", "area_percent_of_strongest": "<1", "kinetic_energy_and_motion": "O 81%"}, {"frequency_cm-1": 204, "symmetry": "E", "area_percent_of_strongest": 33, "kinetic_energy_and_motion": "O 66%, Y 25%"}, {"frequency_cm-1": 215, "symmetry": "T", "area_percent_of_strongest": 27, "kinetic_energy_and_motion": "Y 65%, O 34%"}, {"frequency_cm-1": 231, "symmetry": "T", "area_percent_of_strongest": 3, "kinetic_energy_and_motion": "O 91%; turns CO₃ groups"}, {"frequency_cm-1": 232, "symmetry": "A", "area_percent_of_strongest": 2, "kinetic_energy_and_motion": "O 79%, C 19%; shifts CO₃ groups"}, {"frequency_cm-1": 258, "symmetry": "T", "area_percent_of_strongest": 20, "kinetic_energy_and_motion": "O 61%, Y 24%, C 15%; shifts CO₃ groups"}, {"frequency_cm-1": 287, "symmetry": "E", "area_percent_of_strongest": 15, "kinetic_energy_and_motion": "O 48%, Y 44%"}, {"frequency_cm-1": 321, "symmetry": "T", "area_percent_of_strongest": 6, "kinetic_energy_and_motion": "O 85%; turns CO₃ groups"}, {"frequency_cm-1": 385, "symmetry": "T", "area_percent_of_strongest": 56, "kinetic_energy_and_motion": "O 85%; shifts CO₃ groups"}, {"frequency_cm-1": 725, "symmetry": "T", "area_percent_of_strongest": "<1", "kinetic_energy_and_motion": "O 94%; bends CO₃ groups"}, {"frequency_cm-1": 738, "symmetry": "A", "area_percent_of_strongest": 7, "kinetic_energy_and_motion": "O 94%; bends CO₃ groups"}, {"frequency_cm-1": 740, "symmetry": "E", "area_percent_of_strongest": 11, "kinetic_energy_and_motion": "O 94%; bends CO₃ groups"}, {"frequency_cm-1": 757, "symmetry": "T", "area_percent_of_strongest": 4, "kinetic_energy_and_motion": "O 91%; bends CO₃ groups"}, {"frequency_cm-1": 776, "symmetry": "T", "area_percent_of_strongest": 23, "kinetic_energy_and_motion": "O 89%; bends CO₃ groups"}, {"frequency_cm-1": 828, "symmetry": "T", "area_percent_of_strongest": "<1", "kinetic_energy_and_motion": "C 78%, O 22%; bends CO₃ groups"}, {"frequency_cm-1": 835, "symmetry": "T", "area_percent_of_strongest": "<1", "kinetic_energy_and_motion": "C 77%, O 23%; bends CO₃ groups"}, {"frequency_cm-1": 1112, "symmetry": "T", "area_percent_of_strongest": "<1", "kinetic_energy_and_motion": "O 100%; stretches C–O symmetrically"}, {"frequency_cm-1": 1139, "symmetry": "A", "area_percent_of_strongest": 100, "kinetic_energy_and_motion": "O 99%; stretches C–O symmetrically"}, {"frequency_cm-1": 1140, "symmetry": "E", "area_percent_of_strongest": 13, "kinetic_energy_and_motion": "O 99%; stretches C–O symmetrically"}, {"frequency_cm-1": 1485, "symmetry": "T", "area_percent_of_strongest": 4, "kinetic_energy_and_motion": "C 72%, O 28%; stretches C–O antisymmetrically"}, {"frequency_cm-1": 1500, "symmetry": "E", "area_percent_of_strongest": 28, "kinetic_energy_and_motion": "C 71%, O 29%; stretches C–O antisymmetrically"}, {"frequency_cm-1": 1514, "symmetry": "T", "area_percent_of_strongest": "<1", "kinetic_energy_and_motion": "C 75%, O 25%; stretches C–O antisymmetrically"}, {"frequency_cm-1": 1536, "symmetry": "A", "area_percent_of_strongest": 3, "kinetic_energy_and_motion": "C 71%, O 29%; stretches C–O antisymmetrically"}, {"frequency_cm-1": 1582, "symmetry": "T", "area_percent_of_strongest": 6, "kinetic_energy_and_motion": "C 71%, O 29%; stretches C–O antisymmetrically"}], "optical_modes_by_where_symmetry_allows_them": {"Raman": "6A + 6E", "Raman and infrared": "21T"}, "mean_electronic_permittivity": 2.65}, "ground_state": {"method": "r²SCAN", "program": "dft", "energy_above_hull_meV_per_atom": 0, "magnetic_order": "none"}, "notes_on_the_results": {"notes": ["The line at 119 cm⁻¹ is 93% as strong as the strongest, so a small error could make them change places.", "In the vibration at 1139 cm⁻¹, with the largest move of an atom taken as 0.1 Å, the first-order changes of length include +0.09 to +0.11 Å for C–O (1.28 Å long) and −0.08 to 0.00 Å for Y–O (2.35 to 2.55 Å long, and changing most at 2.40).", "For the three strongest lines, the sites with at least 15% of the kinetic energy are: O2 (68%) and O1 (32%) in the A line at 1139 cm⁻¹; Y (61%) and O2 (23%) in the T line at 119 cm⁻¹; O2 (61%) and O1 (30%) in the T line at 174 cm⁻¹. An element's sites are numbered in the structure's order.", "Polar modes are given at their transverse frequencies, with only the Raman area that is scattered within about 15 cm⁻¹ of those. Their longitudinal and oblique waves scatter at other frequencies, up to 1592 cm⁻¹, and are left out of the lines, the total and the shares."]}, "run_times": {"this_property": ["r²SCAN DFPT Γ-point phonons, permittivity and Born charges with their ground state (28 atoms, 3×3×3 k-mesh, further k-points of its own for the field's response): 43 s on 16 vCPUs (AMD EPYC).", "r²SCAN DFPT Raman tensors and χ⁽²⁾ with their ground state (28 atoms, 2×2×2 k-mesh, 3×3×3 k-mesh for the density and further k-points of its own for the field's response): 29 s on 16 vCPUs (AMD EPYC).", "Together these used 19 vCPU-minutes."]}}